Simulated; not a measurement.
{"formula": "CuMnS4", "space_group": "P2_1/c", "property": "Bader charges", "method": {"name": "r²SCAN, with Bader's analysis of the density", "program": "our DFT code", "known_error": "In our tests on over 100 crystals, our DFT code's and VASP's mean charges of an element differed by 0.01 e in the median, and by about 0.3 e at most, in perchlorates, where our DFT code's match a calculation with all the electrons."}, "notes": ["Sites are numbered by element in the order of the structure's list, and are given only where an element's atoms differ by 0.05 e or more.", "A Bader charge is not an oxidation state: in a salt it's usually smaller, and in an alloy it also counts how the atoms share the space.", "Our own script averages the atoms' charges, and gives any maximum of the density on a bond between two like atoms of a non-metal or metalloid to those atoms.", "Electrons between the atoms, as in an electride, count as an atom's unless the density has a maximum there.", "The remaining notes are on the crystal's structure and ground state.", "Without a U, r²SCAN can turn an insulating sulfide or selenide with moments into a metal, as r²SCAN did GaV₄S₈ in our tests, though most such metals had no gap in HSE06 either.", "r²SCAN can give a metal moments that are too large, or that the real one lacks, and can choose the wrong order."], "structure": {"cell": {"a": 5.876, "b": 5.91, "c": 5.925, "beta": 90.3}, "sites": [["Cu", "2a", 0, 0, 0], ["Mn", "2d", 0.5, 0, 0.5], ["S", "4e", 0.0968, 0.1025, 0.3985], ["S", "4e", 0.3929, 0.5981, 0.4025]], "relaxed_in": "r²SCAN", "starting_structure": "a guess, made by putting other elements into another crystal's structure, and relaxing or resizing it with learned potentials"}, "values": {"mean_charges_e": {"Cu": 0.67, "Mn": 1.27, "S": -0.49}, "charges_of_unlike_sites_e": {"S1": -0.46, "S2": -0.52}, "mean_basin_volumes_Å3": {"Cu": 11.4, "Mn": 11.0, "S": 20.1}}, "ground_state": {"method": "r²SCAN", "program": "our DFT code", "energy_above_hull_meV_per_atom": 59, "magnetic_order": "ferromagnetic"}, "run_times": {"this_property": ["Our DFT code, r²SCAN single point with Bader charges (12 atoms, 420 k-points, spin-polarised): 65 s on 16 vCPUs (AMD EPYC)."]}}